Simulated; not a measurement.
{"property": "segregation of a dopant, solute or vacancy to a planar fault", "host": "AlN", "host_structure": "wurtzite", "fault": "prismatic stacking fault on (1 1 -2 0), with a shift of 1/2[1 -1 0 1]", "guest": "As on a site of N, neutral", "series": ["Guests on sites of N at the prismatic stacking fault on (1 1 -2 0), with a shift of 1/2[1 -1 0 1] in wurtzite AlN"], "definition": "A segregation energy is that of the cell with the guest at a site, less that with it at the reference, 11.8 Å from the fault's middle. A negative one means that the fault binds the guest. The record is for this charge alone, which needn't be the stable one.", "method": "r²SCAN, with plane waves and PAW, in a fixed periodic cell of 240 sites, in which the faults lie 23 Å apart and the guest 10.0 Å from its images. The learned potential PET-MAD, which knows no charge, relaxed 24 starts, with the guest or its neighbours pushed off each site. r²SCAN relaxed every atom, from each ideal site and from a form off it, shaken and without symmetry. The plane waves faded out smoothly about a cutoff of 510 eV, with Gaussian smearing of 0.01 eV, and energies are taken to zero width. The k-mesh was 2×2×1, shifted off Γ. The DFT code's search for lower electronic states ran on each final structure, and included magnetic ones. HSE06 and PBEsol repeated the main sites as single points on r²SCAN's structures, at 480 and 480 eV. The structures were scaled by 1.002 for PBEsol, which brings the pure host to that functional's own volume. There is no spin–orbit coupling, and no vibration or temperature. Neighbours are listed out to 2.30 Å, or to 1.22 times the nearest one's distance if that is more.", "known_errors": "No segregation energy has been checked against a measurement. Wider or longer cells moved ten guests' energies by 0.003 eV (3%) on average, and at most by 0.019. A search with about three times the starts, and harder shakes, changed one of 32 cases drawn at random by over 0.01 eV: an interstitial H, by 0.08. None of those guests had a lone pair.", "segregation_energy_on_the_site_nearest_the_fault's_middle_eV": {"r2SCAN": -0.778, "HSE06": -0.762, "PBEsol": -0.811}, "agreement": "The methods agree on the sign. They span 0.049, or 6% of their mean size.", "sites": [{"height_ang": -0.9, "segregation_energy_eV": {"r2SCAN": -0.778, "HSE06": -0.762, "PBEsol": -0.811}, "r2SCAN": {"without_the_guest": {"neighbours_ang": "1 Al at 1.845, 2 Al at 1.898, 1 Al at 1.947", "bader_charge_e": -2.49}, "neighbours_ang": "1 Al at 2.228, 1 Al at 2.234, 1 Al at 2.320, 1 Al at 2.495", "move_off_the_site_ang": 0.57, "bader_charge_e": -2.29, "gap_on_a_mesh_that_misses_the_band_edges_eV": 4.1}}, {"height_ang": -2.43, "segregation_energy_eV": {"r2SCAN": 0.213, "HSE06": 0.217, "PBEsol": 0.206}, "r2SCAN": {"without_the_guest": {"neighbours_ang": "1 Al at 1.863, 1 Al at 1.879, 2 Al at 1.892", "bader_charge_e": -2.51}, "neighbours_ang": "1 Al at 2.199, 1 Al at 2.226, 1 Al at 2.240, 1 Al at 2.258", "move_off_the_site_ang": 0.06, "bader_charge_e": -2.31, "gap_on_a_mesh_that_misses_the_band_edges_eV": 4.31}}, {"height_ang": -3.98, "segregation_energy_eV": {"r2SCAN": -0.032}, "r2SCAN": {"without_the_guest": {"neighbours_ang": "2 Al at 1.886, 2 Al at 1.898", "bader_charge_e": -2.5}, "neighbours_ang": "2 Al at 2.231, 1 Al at 2.241, 1 Al at 2.271", "move_off_the_site_ang": 0.04, "bader_charge_e": -2.31, "gap_on_a_mesh_that_misses_the_band_edges_eV": 4.32}}, {"height_ang": -5.53, "segregation_energy_eV": {"r2SCAN": -0.019}, "r2SCAN": {"without_the_guest": {"neighbours_ang": "3 Al at 1.889, 1 Al at 1.900", "bader_charge_e": -2.5}, "neighbours_ang": "3 Al at 2.232, 1 Al at 2.272", "move_off_the_site_ang": 0.04, "bader_charge_e": -2.31, "gap_on_a_mesh_that_misses_the_band_edges_eV": 4.35}}, {"height_ang": -10.19, "segregation_energy_eV": {"r2SCAN": 0.002}, "r2SCAN": {"without_the_guest": {"neighbours_ang": "3 Al at 1.888, 1 Al at 1.900", "bader_charge_e": -2.5}, "neighbours_ang": "3 Al at 2.231, 1 Al at 2.271", "move_off_the_site_ang": 0.04, "bader_charge_e": -2.31, "gap_on_a_mesh_that_misses_the_band_edges_eV": 4.37}}, {"height_ang": 11.75, "role": "the reference", "stands_at_eV": 0.0, "r2SCAN": {"without_the_guest": {"neighbours_ang": "3 Al at 1.888, 1 Al at 1.900", "bader_charge_e": -2.5}, "neighbours_ang": "3 Al at 2.231, 1 Al at 2.271", "move_off_the_site_ang": 0.04, "bader_charge_e": -2.31, "gap_on_a_mesh_that_misses_the_band_edges_eV": 4.37}}], "relaxation_volume_at_the_reference_from_the_cell's_pressure_r2SCAN_ang3": 17.8, "clean_fault_r2SCAN": {"energy_mJ_per_m2": 1136, "expansion_along_the_normal_ang": 0.19, "volume_for_each_site_ang3": 10.49}, "perfect_crystal_r2SCAN": {"space_group": "P6_3mc (186)", "unstrained_cell_to_which_the_indices_refer": {"a_ang": 3.107, "b_ang": 3.107, "c_ang": 4.979, "alpha": 90.0, "beta": 90.0, "gamma": 120.0}, "bulk_modulus_at_fixed_shape_and_sites_GPa": 211, "unstrained_gap_eV": 4.91}, "structures_r2SCAN": {"about": "The atoms are those nearest the guest, in Å from it, with z along the fault's normal.", "cell_ang": [[9.958, 0.0, 0.0], [0.0, 10.763, 0.0], [-2.489, 0.0, 23.493]], "at_a_height_of_-0.9_ang": ["As 0.000 0.000 0.000", "Al -0.768 0.508 -2.028", "Al -0.788 -0.747 1.952", "Al 2.246 -0.552 -0.172", "Al -0.656 -2.402 -0.154", "N -0.040 2.231 -1.883", "Al -0.609 2.916 -0.210", "N -0.048 -2.503 1.653", "Al -3.068 -0.582 -0.182", "N 2.555 0.323 -1.793", "N 2.577 -0.588 1.695", "N -2.622 0.326 -1.801", "N -2.642 -0.615 1.712", "N -0.039 0.265 3.282", "Al 1.852 2.079 -1.761", "N -0.042 2.938 1.630", "N -0.045 -0.553 -3.367", "Al 1.867 -2.374 1.613"], "at_the_reference": ["As 0.000 0.000 0.000", "Al -0.747 1.041 1.827", "Al -0.747 1.041 -1.827", "Al -0.745 -2.104 0.000", "Al 2.271 -0.004 0.000", "Al -3.048 -0.005 0.000", "N 2.565 0.920 1.611", "N 2.565 0.920 -1.611", "N 2.564 -1.861 0.000", "N -0.042 2.760 1.627", "N -0.042 2.760 -1.627", "N -0.042 -2.783 1.594", "N -0.042 -2.783 -1.594", "N -2.617 0.926 1.622", "N -2.617 0.926 -1.622", "N -0.041 0.013 -3.217", "N -2.616 -1.873 0.000", "N -0.041 0.013 3.217"]}, "run_times": ["r²SCAN relaxation of the perfect crystal, in the DFT code (4 atoms): 10 s on 8 vCPUs (AMD EPYC).", "a search of a boundary's structures on the learned potential PET-MAD (60 atoms): 63 s on 16 vCPUs (AMD EPYC).", "r²SCAN relaxation of a fault, with single points of it and of the perfect crystal, in the DFT code (60 atoms): 410 s on 16 vCPUs (AMD EPYC).", "a search of a guest's sites and forms on the learned potential PET-MAD (240 atoms): 153 s on 16 vCPUs (Intel Xeon).", "r²SCAN runs of the wide cell without a guest, in the DFT code, 2 runs (240 atoms): 22 to 88 s each on 16 vCPUs (AMD EPYC, Intel Xeon).", "r²SCAN relaxation and single point of a guest at one site, in the DFT code, 12 runs (240 atoms): 217 to 802 s each on 16 vCPUs (AMD EPYC, Intel Xeon).", "HSE06 single points on r²SCAN's structures, in the DFT code (240 atoms): 1,418 s on 32 vCPUs (AMD EPYC).", "PBEsol search for the perfect crystal's volume, in the DFT code (4 atoms): 4 s on 8 vCPUs (AMD EPYC).", "PBEsol single points on r²SCAN's structures, in the DFT code, 3 runs (240 atoms): 69 to 192 s each on 16 vCPUs (AMD EPYC, AMD EPYC 9755)."]}